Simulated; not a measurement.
{"series": "Adsorption of SiMe3(OMe) on TiN(111), beyond DFT", "what_changes": "how the surface is ended", "about": "These values are gathered from the members' own records, and the series may have further members that aren't given here. A pair of members is compared in the methods that have both. The methods disagree on it if two put it in opposite orders, each by more than any stated margin, and it's otherwise too close to tell if one is within that margin. Signs are counted likewise. A percentage is null where the mean size is within the margin. Agreement between methods doesn't show that they're right.", "quantities": [{"quantity": "adsorption energy, in eV", "methods_and_checks": ["Plane-wave PAW DFT, with one adsorbate in a periodic slab's cell. A learned potential proposed the poses, r²SCAN+rVV10 relaxed the best, and the other functionals took its lowest structure, which they relaxed again on metals and left as it was elsewhere, so another form may be lower in them. Each value is for the lowest structure found in which the adsorbate stays whole, counted from the clean slab and the free adsorbate, and is negative for binding. A member that reacted in every start, or in effect in its lowest structure, is missing. Reactions weren't searched for and no barrier was calculated, so a member with no remark on a lower product may be only metastable too. Members can also differ in their cell, as each one's coverage shows, and unlike surfaces in their slab's thickness and in how fully they're ended. The methods beyond DFT are single points on r²SCAN+rVV10's structures. The RPA takes the whole slab and PBEsol's orbitals, and rSE adds renormalised single excitations. A CCSD(T)-corrected value is RPA+rSE's on the slab, or failing that r²SCAN+rVV10's, plus CCSD(T)'s difference from it on a capped cluster."], "members": [{"member": "TiN(111), with a full layer of NH in the places of the next N", "note": "1.1 per nm²; no bond to the surface; in r²SCAN+rVV10 its class is unchecked against measurements; in RPA its class is unchecked against measurements", "RPA": -0.41, "r²SCAN+rVV10": -0.54, "rev-vdW-DF2": -0.46, "vdW-DF2": -0.49}, {"member": "TiN(111), with a full layer of O in the places of the next N", "note": "1.1 per nm²; O bonded to the surface's Ti at 2.01 Å, with 3 Ti–N bonds of the slab opened; in r²SCAN+rVV10 its class is unchecked against measurements; in RPA its class is unchecked against measurements", "RPA": -0.69, "r²SCAN+rVV10": -0.86, "rev-vdW-DF2": -0.74, "vdW-DF2": -1.35}, {"member": "TiN(111), with a full layer of O in the places of the next N, and H on one O in three", "note": "1.1 per nm²; hydrogen-bonded; in r²SCAN+rVV10 its class is unchecked against measurements; in RPA its class is unchecked against measurements", "RPA": -0.76, "r²SCAN+rVV10": -0.9, "rev-vdW-DF2": -0.83, "vdW-DF2": -0.8}], "agreement": {"margin": 0.05, "all methods": {"on_each_member's_sign": {"agree": 3, "disagree": 0}, "on_each_pair's_order": {"agree": 2, "disagree": 1}}, "r²SCAN+rVV10 against RPA": {"on_each_member's_sign": {"agree": 3, "disagree": 0}, "on_each_pair's_order": {"agree": 2, "disagree": 0, "too_close_to_tell": 1}, "mean_difference": -0.147, "mean_absolute_difference_as_percent_of_the_mean_size": 23.7, "mean_absolute_difference_in_changes_between_members_as_percent_of_their_mean_size": 11.4}, "rev-vdW-DF2 against RPA": {"on_each_member's_sign": {"agree": 3, "disagree": 0}, "on_each_pair's_order": {"agree": 3, "disagree": 0}, "mean_difference": -0.0567, "mean_absolute_difference_as_percent_of_the_mean_size": 9.1, "mean_absolute_difference_in_changes_between_members_as_percent_of_their_mean_size": 5.7}, "vdW-DF2 against RPA": {"on_each_member's_sign": {"agree": 3, "disagree": 0}, "on_each_pair's_order": {"agree": 2, "disagree": 1}, "mean_difference": -0.26, "mean_absolute_difference_as_percent_of_the_mean_size": 41.9, "mean_absolute_difference_in_changes_between_members_as_percent_of_their_mean_size": 177.1}}}]}